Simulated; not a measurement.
{"title": "A molecule breaks one of a surface atom's bonds (the etchant: F₂; the proton's relay: none; the surface: diamond(111), with one F on each top C atom; the site: 1; the bond: to *C (a back bond); the atom's end groups: F₃; the atom's bonds to the solid: 1; the earlier steps: 2 × F₂)", "sort": "a molecule breaks one of a surface atom's bonds", "series": [{"series": "A molecule breaks one of a surface atom's bonds (the proton's relay: none; the surface: diamond(111), with one F on each top C atom; the site: 1; the bond: to *C (a back bond); the atom's end groups: F₃; the atom's bonds to the solid: 1; the earlier steps: 2 × F₂)", "what_changes": "the etchant", "here": "F₂"}, {"series": "A molecule breaks one of a surface atom's bonds (the etchant: F₂; the proton's relay: none; the atom's end groups: F₃; the atom's bonds to the solid: 1; the earlier steps: 2 × F₂; the kind of bond: one to the solid)", "what_changes": "the surface and its site", "here": "diamond(111), with one F on each top C atom; site 1; (*C)CF₃; bond to *C (a back bond)"}, {"series": "A molecule breaks one of a surface atom's bonds (the etchant: F₂; the proton's relay: none; the surface: diamond(111), with one F on each top C atom; the site: 1; the atom's end groups at first: F; the kind of bond: one to the solid; the earlier steps' gas: F₂)", "what_changes": "the number of earlier steps on that atom", "here": "2, (*C)CF₃, bond to *C (a back bond)"}], "method": "The structures were to be converged with r²SCAN+rVV10 on a slab, in VASP 6.6.1, after any search for them with a learned potential.", "no_result": "The potential found no product of an earlier step that holds together. ", "run_times": ["r²SCAN+rVV10 relaxation in VASP, with the learned potential PET-MAD choosing the steps (128 atoms): 2,823 s on 32 vCPUs (AMD EPYC).", "r²SCAN+rVV10 single point in VASP, after a rough start in RPBE (128 atoms): 578 s on 32 vCPUs (AMD EPYC).", "search for the lowest product with the learned potential PET-MAD and D3(BJ) (130 atoms): 347 s on 16 vCPUs (AMD EPYC)."]}